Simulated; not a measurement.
{"material": "Fm-3m Co₂FeAl(100) on P6₃mc ZnS(10-10) [4H polytype]", "family": "metals on semiconductors and insulators", "design": {"substrate": "ZnS P6_3mc", "film": "Co2FeAl", "fit": 1}, "method": "One abrupt interface between two stoichiometric slabs in vacuum, at 0 K, with the film strained to the substrate. Indices are on the axes of each space group's standard setting. Each crystal was relaxed beforehand in r²SCAN+rVV10 in VASP. The learned potential PET-MAD ranked its faces and endings, and with D3 chose the arrangement, and but for magnetic metals and some other magnets set the film's thinning and inner displacements and each slab's far face, which DFT holds as they are. r²SCAN+rVV10 in our DFT code (PAW, 480 eV, dipole correction) relaxed up to 6 Å on each side of the interface, and the same atoms of each slab alone, for up to three pairs of endings. The values are those of the pair with the highest work of separation less the cost of its two cuts, which is the potential's less what the bare slabs gain in DFT. Band edges are those of the unstrained bulk crystals in HSE06, plus any spin–orbit shift from r²SCAN in VASP, lined up by the atoms' potentials in each slab's middle, and followed to the interface along any field there.", "check_against_measurements": {"summary": "The barriers were compared with published measurements on 249 pairs, whatever face was measured and with a pair's two barriers related by its measured gap, and were 0.45 eV off for electrons and 0.53 for holes (root mean square), with the largest misses on wide gaps. Their differences between two substrates under one metal beat predicting none, though for electrons only narrowly without the gaps of over 5 eV, but those between two metals on one substrate didn't: they were 0.44 eV off against 0.38, though 70% of those measured at 0.2 eV or more had the right sign. The works were compared with those of 62 pairs, mostly from liquid drops on ceramics or glass and then raised by 28% (the median by which the solid metals' calculated surface energies exceed their liquids' measured surface tensions), and were 0.76 J/m² too high on average, most of all on nitrides, SiC and diamond, and their differences were worse than predicting none (1.04 against 0.54 J/m²). The dipole is unchecked. Where two metals' barriers were calculated to differ by 0.65 eV or more, the measured difference was typically a third of that, so a ranking of metals is the calculation's, and may not hold in real contacts. The 25 electron barriers that were calculated at 0.6 eV or less, with 1.5 eV or more for holes, were 0.5 eV too low on average. About a fifth of the library was added after this comparison: most of its magnets, ordered alloys and semimetals, every crystal of over 24 atoms, and those with Pr, Nd or a noble gas. Eleven electron barriers with those metals, seven of them Cr's, were then 0.77 eV off, or 0.43 without Cr on BN, which was 2.2 eV too low. Three more were stopped unfinished.", "properties": {"electron barrier": {"bar": "missed, with an error in a change of substrate of 0.63 eV, against a bar of 0.40 and 1.31 for predicting no change", "least_change_taken_as_resolved": "0.65 eV"}, "hole barrier": {"bar": "missed, with an error in a change of substrate of 0.80 eV, against a bar of 0.40 and 1.71 for predicting no change", "least_change_taken_as_resolved": "0.8 eV"}}, "failed": {"a barrier's change between two metals on one substrate": "an error of 0.44 eV, against a bar of 0.40 and 0.38 for predicting no change", "work of separation": "an error in a change of 1.04 J/m², against a bar of 0.45 and 0.54 for predicting no change"}}, "known_limit": "Against measurements of liquid metals on crystals with a gap, this method's works of separation did worse than predicting no change. They are those of ideal, clean faces, and can be many times the measured ones, above all on diamond, SiC and nitrides.", "warnings": ["Nothing tests how far the two crystals would react in time, or whether this interface could be grown. Other faces, endings or oxygen contents can give very different values."], "caution": "Some of these results are doubtful; see the notes after them.", "substrate": {"formula": "ZnS", "space_group": "P6_3mc", "lattice_lengths_A": [3.796, 3.796, 12.425], "face": "(10-10)", "cells_in_the_ending": 1, "outer_planes_before_relaxing": "ZnS, Zn₂S₂ at 1.1 Å, ZnS at 2.2 Å", "on_the_relaxed_bare_face": "each element's outermost atom lies at a depth of 0.0 Å for S and 0.7 Å for Zn", "hse06_gap_eV": 3.44, "r2scan_rvv10_gap_without_spin_orbit_coupling_eV": 2.73, "spin_orbit_coupling_included": true, "bare_ionisation_energy_eV": 6.83, "bare_electron_affinity_eV": 3.39}, "film": {"formula": "Co2FeAl", "space_group": "Fm-3m", "lattice_lengths_A": [5.644, 5.644, 5.644], "face": "(100)", "cells_in_the_ending": 1, "outer_planes_before_relaxing": "Co₂, FeAl at 1.4 Å, Co₂ at 2.8 Å", "on_the_relaxed_bare_face": "each element's outermost atom lies at a depth of 0.0 Å for Co, 1.5 Å for Al and 1.6 Å for Fe", "note": "The lattice lengths are the unstrained crystal's, and the bare levels the strained film's.", "bare_work_function_eV": 4.21}, "fit": "3 cells of Co₂FeAl(100) on 1 of ZnS(10-10), with [011] along [1-210], in 47.2 Å² and 108 atoms; the film is strained by +3.8% and −4.9% in the plane and +0.6% along its normal", "values": {"electron_barrier_eV": 1.08, "hole_barrier_eV": 2.36, "work_of_separation_J_per_m2": 2.0, "shortest_distance_across_A": 2.21, "interface_dipole_eV": -0.26}, "standard_errors": {}, "definitions": {"electron_barrier_eV": "The substrate's conduction edge less the Fermi level.", "hole_barrier_eV": "The Fermi level less the substrate's valence edge.", "work_of_separation_J_per_m2": "The energy to part the interface into two relaxed slabs, with the film still strained.", "shortest_distance_across_A": "The shortest distance between an atom of the substrate and one of the film.", "interface_dipole_eV": "How far joining raises the film's levels against the substrate's, from where a common vacuum level puts them."}, "search": ["the learned potential PET-MAD, with D3's dispersion, relaxed 32 placings of 2 pairs of endings, and has a work of separation of 1.99 J/m² for this one", "ZnS ends, before relaxing and in one cell of its face, in ZnS, Zn₂S₂ at 1.1 Å, ZnS at 2.2 Å", "Co₂FeAl ends, before relaxing and in one cell of its face, in Co₂, FeAl at 1.4 Å, Co₂ at 2.8 Å", "this ZnS is the 4H polytype, with four planes of anions to a repeat", "the potential has no spin, and was given Ni in place of Co and Cr in place of Fe", "in the search, ferromagnetic Co₂FeAl kept its bulk's structure throughout"], "other_endings": ["in the same DFT with Co₂FeAl ending in FeAl, Co₂ at 1.4 Å, FeAl at 2.8 Å, which ranks 1.04 J/m² behind: electron barrier 1.16 eV, hole barrier 2.28 eV, dipole −0.48 eV and work of separation 0.97 J/m², with a bare work function of 4.07 eV for Co₂FeAl and Al–S nearest across (its joined cell's furthest atom, of Zn, moved 1.96 Å; less sure, for a rearranged joined cell)"], "bonding": "shortest distance across 2.21 Å (Co–S, the film's atom first); contacts within 1.17 times their covalent radii and 0.7 Å of both atoms' shortest: Co–S 17.0 per nm² at 2.21–2.67 Å, Co–Zn 19.1 per nm² at 2.42–2.65 Å, Fe–S 2.1 per nm² at 2.60 Å, Fe–Zn 2.1 per nm² at 2.91 Å", "structure": {"cell_A": [[3.796, 0.0, 0.0], [0.0, 12.425, 0.0], [0.0, 0.0, 46.08]], "symbols": "Zn S Zn Zn S S Zn S Zn S Zn Zn S S Zn S Zn S Zn Zn S S Zn S Zn S Zn Zn S S Zn S Zn S Zn Zn S S Zn S Zn S Zn Zn S S Zn S Fe Al Co Co Fe Al Co Co Fe Al Co Co Fe Al Co Co Fe Al Co Co Fe Al Co Co Fe Al Co Co Fe Al Co Co Fe Al Co Co Fe Al Co Co Fe Al Co Co Fe Al Co Co Fe Al Co Co Fe Al Co Co Fe Al Co Co", "substrate_atoms": 48, "positions_from_the_learned_potential_A": [[3.8, 2.66, 7.4], [3.79, 0.62, 6.72], [1.89, 12.23, 7.78], [1.89, 6.01, 8.53], [1.9, 9.95, 7.85], [1.9, 3.84, 7.95], [3.79, 9.54, 9.0], [3.79, 7.03, 9.1], [1.9, 2.98, 10.23], [1.9, 0.69, 10.1], [3.79, 12.41, 11.25], [0.0, 6.2, 11.31], [3.8, 10.08, 11.28], [3.8, 3.87, 11.24], [1.9, 9.32, 12.36], [1.9, 6.99, 12.36], [0.0, 3.11, 13.45], [0.0, 0.78, 13.45], [1.9, 12.42, 14.55], [1.9, 6.21, 14.55], [1.9, 10.1, 14.55], [1.9, 3.89, 14.55], [3.8, 9.32, 15.64], [3.8, 6.99, 15.64], [1.9, 3.11, 16.74], [1.9, 0.78, 16.74], [0.0, 12.42, 17.83], [0.0, 6.21, 17.83], [0.0, 10.1, 17.83], [0.0, 3.89, 17.83], [1.9, 9.32, 18.93], [1.9, 6.99, 18.93], [0.0, 3.11, 20.03], [0.0, 0.78, 20.03], [1.9, 0.01, 21.14], [1.9, 6.21, 21.09], [1.9, 10.1, 21.12], [1.9, 3.89, 21.12], [0.0, 9.35, 22.21], [0.0, 6.99, 22.18], [1.89, 3.1, 23.27], [1.89, 0.78, 23.38], [3.79, 0.86, 24.97], [0.0, 6.06, 24.24], [0.0, 10.0, 24.41], [3.79, 3.77, 24.47], [1.9, 11.22, 25.02], [1.9, 7.07, 25.45], [1.9, 2.87, 39.36], [3.8, 4.94, 39.36], [3.8, 2.87, 37.94], [1.9, 4.94, 37.94], [3.8, 4.94, 36.52], [1.9, 2.87, 36.52], [1.9, 4.94, 35.1], [3.8, 2.87, 35.1], [1.9, 2.87, 33.68], [3.8, 4.94, 33.68], [3.8, 2.87, 32.26], [1.9, 4.94, 32.26], [3.8, 4.94, 30.84], [1.9, 2.87, 30.84], [1.9, 4.94, 29.42], [3.8, 2.87, 29.42], [1.9, 2.87, 28.0], [3.8, 4.94, 28.0], [3.8, 2.87, 26.58], [1.9, 4.94, 26.58], [1.9, 11.15, 39.36], [3.8, 0.8, 39.36], [3.8, 11.15, 37.94], [1.9, 0.8, 37.94], [3.8, 0.8, 36.52], [1.9, 11.15, 36.52], [1.9, 0.8, 35.1], [3.8, 11.15, 35.1], [1.9, 11.15, 33.68], [3.8, 0.8, 33.68], [3.8, 11.15, 32.26], [1.9, 0.8, 32.26], [3.8, 0.8, 30.84], [1.9, 11.15, 30.84], [1.9, 0.8, 29.42], [3.8, 11.15, 29.42], [1.9, 11.15, 28.0], [3.8, 0.8, 28.0], [3.8, 11.15, 26.58], [1.9, 0.8, 26.58], [1.9, 7.01, 39.36], [3.8, 9.08, 39.36], [3.8, 7.01, 37.94], [1.9, 9.08, 37.94], [3.8, 9.08, 36.52], [1.9, 7.01, 36.52], [1.9, 9.08, 35.1], [3.8, 7.01, 35.1], [1.9, 7.01, 33.68], [3.8, 9.08, 33.68], [3.8, 7.01, 32.26], [1.9, 9.08, 32.26], [3.8, 9.08, 30.84], [1.9, 7.01, 30.84], [1.9, 9.08, 29.42], [3.8, 7.01, 29.42], [1.9, 7.01, 28.0], [3.8, 9.08, 28.0], [3.8, 7.01, 26.58], [1.9, 9.08, 26.58]], "relaxed_positions_A": [[3.8, 2.66, 7.4], [3.79, 0.62, 6.72], [1.89, 12.23, 7.78], [1.89, 6.01, 8.53], [1.9, 9.95, 7.85], [1.9, 3.84, 7.95], [3.79, 9.54, 9.0], [3.79, 7.03, 9.1], [1.9, 2.98, 10.23], [1.9, 0.69, 10.1], [3.79, 12.41, 11.25], [0.0, 6.2, 11.31], [3.8, 10.08, 11.28], [3.8, 3.87, 11.24], [1.9, 9.32, 12.36], [1.9, 6.99, 12.36], [0.0, 3.11, 13.45], [0.0, 0.78, 13.45], [1.9, 12.42, 14.55], [1.9, 6.21, 14.55], [1.9, 10.1, 14.55], [1.9, 3.89, 14.55], [3.8, 9.32, 15.64], [3.8, 6.99, 15.64], [1.9, 3.11, 16.74], [1.9, 0.78, 16.74], [0.0, 12.42, 17.83], [0.0, 6.21, 17.83], [0.0, 10.1, 17.83], [0.0, 3.89, 17.83], [1.9, 9.32, 18.93], [1.9, 6.99, 18.93], [0.0, 3.11, 20.03], [0.0, 0.78, 20.03], [1.9, -0.01, 21.13], [1.9, 6.21, 21.1], [1.9, 10.09, 21.16], [1.9, 3.89, 21.1], [0.0, 9.37, 22.32], [0.0, 7.01, 22.17], [1.9, 3.05, 23.25], [1.9, 0.72, 23.34], [3.8, 0.9, 25.04], [0.0, 6.02, 24.22], [0.0, 9.79, 24.63], [3.8, 3.75, 24.4], [1.9, 11.33, 25.03], [1.9, 6.91, 25.45], [1.9, 2.89, 39.38], [3.8, 4.96, 39.38], [3.8, 2.89, 37.96], [1.9, 4.96, 37.96], [3.8, 4.96, 36.54], [1.9, 2.89, 36.54], [1.9, 4.96, 35.12], [3.8, 2.89, 35.12], [1.9, 2.89, 33.7], [3.8, 4.96, 33.7], [3.8, 2.89, 32.28], [1.9, 4.96, 32.28], [3.8, 4.94, 30.85], [1.9, 2.88, 30.85], [1.9, 4.96, 29.44], [3.8, 2.88, 29.41], [1.9, 2.9, 27.95], [3.8, 4.94, 28.01], [3.8, 2.93, 26.53], [1.9, 4.95, 26.6], [1.9, 11.17, 39.38], [3.8, 0.81, 39.38], [3.8, 11.17, 37.96], [1.9, 0.81, 37.96], [3.8, 0.81, 36.54], [1.9, 11.17, 36.54], [1.9, 0.81, 35.12], [3.8, 11.17, 35.12], [1.9, 11.17, 33.7], [3.8, 0.81, 33.7], [3.8, 11.17, 32.28], [1.9, 0.81, 32.28], [3.8, 0.82, 30.84], [1.9, 11.18, 30.84], [1.9, 0.81, 29.42], [3.8, 11.17, 29.38], [1.9, 11.18, 27.94], [3.8, 0.83, 27.98], [3.8, 11.15, 26.53], [1.9, 0.84, 26.6], [1.9, 7.03, 39.38], [3.8, 9.1, 39.38], [3.8, 7.03, 37.96], [1.9, 9.1, 37.96], [3.8, 9.1, 36.54], [1.9, 7.03, 36.54], [1.9, 9.1, 35.12], [3.8, 7.03, 35.12], [1.9, 7.03, 33.7], [3.8, 9.1, 33.7], [3.8, 7.03, 32.28], [1.9, 9.1, 32.28], [3.8, 9.11, 30.84], [1.9, 7.03, 30.87], [1.9, 9.1, 29.41], [3.8, 7.03, 29.42], [1.9, 7.03, 28.05], [3.8, 9.1, 27.97], [3.8, 7.03, 26.59], [1.9, 9.02, 26.34]], "largest_force_eV_per_A": 0.052}, "notes_on_the_results": {"warnings": ["The joined cell has rearranged, moving an atom of Zn in ZnS by 2.1 Å, and another search could end elsewhere."]}, "run_times": ["structure search with the learned potential PET-MAD and D3 (108 atoms): 198 s on 16 vCPUs (AMD EPYC).", "r²SCAN+rVV10 potentials and edges of a bulk crystal in our DFT code (8 atoms): 7 s on 16 vCPUs (AMD EPYC).", "HSE06 band edges of a bulk crystal in our DFT code (8 atoms): 20 s on 16 vCPUs (Intel Xeon).", "r²SCAN+rVV10 relaxation of a slab in our DFT code, 5 runs (48 to 108 atoms): 33 to 2,852 s each on 16 vCPUs (AMD EPYC, Intel Xeon).", "r²SCAN+rVV10 single point of a slab in our DFT code, 2 runs (108 atoms): 457 to 642 s each on 60 vCPUs (Intel Xeon).", "r²SCAN+rVV10 single point of a slab in our DFT code, 3 runs (48 to 60 atoms): 110 to 348 s each on 16 vCPUs (Intel Xeon)."]}